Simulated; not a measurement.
{"series": "Adsorption of trimethylsilyl compounds, Me3SiX, on chlorinated monoclinic HfO₂(-111), with 2.3 terminal Cl and 6.9 bridging Cl per nm², beyond DFT", "what_changes": "the group X", "about": "These values are gathered from the members' own records, and the series may have further members that aren't given here. A pair of members is compared in the methods that have both. The methods disagree on it if two put it in opposite orders, each by more than any stated margin, and it's otherwise too close to tell if one is within that margin. Signs are counted likewise. A percentage is null where the mean size is within the margin. Agreement between methods doesn't show that they're right.", "quantities": [{"quantity": "adsorption energy, in eV", "methods_and_checks": ["Plane-wave PAW DFT, with one adsorbate in a periodic slab's cell. A learned potential proposed the poses, r²SCAN+rVV10 relaxed the best, and the other functionals took its lowest structure, which they relaxed again on metals and left as it was elsewhere, so another form may be lower in them. Each value is for the lowest structure found in which the adsorbate stays whole, counted from the clean slab and the free adsorbate, and is negative for binding. A member that reacted in every start, or in effect in its lowest structure, is missing. Reactions weren't searched for and no barrier was calculated, so a member with no remark on a lower product may be only metastable too. Members can also differ in their cell, as each one's coverage shows, and unlike surfaces in their slab's thickness and in how fully they're ended. The methods beyond DFT are single points on r²SCAN+rVV10's structures. The RPA takes the whole slab and PBEsol's orbitals, and rSE adds renormalised single excitations. A CCSD(T)-corrected value is RPA+rSE's on the slab, or failing that r²SCAN+rVV10's, plus CCSD(T)'s difference from it on a capped cluster."], "members": [{"member": "SiMe3Cl", "note": "0.8 per nm²; no bond to the surface; in r²SCAN+rVV10 its class is unchecked against measurements; in RPA+rSE its class is unchecked against measurements", "RPA+rSE": -0.4, "RPA": -0.33, "r²SCAN+rVV10": -0.41, "rev-vdW-DF2": -0.38, "RPBE-D3": -0.4, "HSE06-D3": -0.54, "ωB97M-V": -0.48}, {"member": "SiMe3(NMe2)", "note": "0.8 per nm²; no bond to the surface; in r²SCAN+rVV10 its class is unchecked against measurements; in RPA+rSE its class is unchecked against measurements", "RPA+rSE": -0.52, "RPA": -0.37, "r²SCAN+rVV10": -0.51, "rev-vdW-DF2": -0.46, "RPBE-D3": -0.51, "HSE06-D3": -0.63, "ωB97M-V": -0.6}], "agreement": {"margin": 0.05, "all methods": {"on_each_member's_sign": {"agree": 2, "disagree": 0}, "on_each_pair's_order": {"agree": 0, "disagree": 0, "too_close_to_tell": 1}}, "RPA against RPA+rSE": {"on_each_member's_sign": {"agree": 2, "disagree": 0}, "on_each_pair's_order": {"agree": 0, "disagree": 0, "too_close_to_tell": 1}, "mean_difference": 0.11, "mean_absolute_difference_as_percent_of_the_mean_size": 23.9, "mean_absolute_difference_in_changes_between_members_as_percent_of_their_mean_size": 66.7}, "r²SCAN+rVV10 against RPA+rSE": {"on_each_member's_sign": {"agree": 2, "disagree": 0}, "on_each_pair's_order": {"agree": 1, "disagree": 0}, "mean_difference": 0.0, "mean_absolute_difference_as_percent_of_the_mean_size": 2.2, "mean_absolute_difference_in_changes_between_members_as_percent_of_their_mean_size": 16.7}, "rev-vdW-DF2 against RPA+rSE": {"on_each_member's_sign": {"agree": 2, "disagree": 0}, "on_each_pair's_order": {"agree": 1, "disagree": 0}, "mean_difference": 0.04, "mean_absolute_difference_as_percent_of_the_mean_size": 8.7, "mean_absolute_difference_in_changes_between_members_as_percent_of_their_mean_size": 33.3}, "RPBE-D3 against RPA+rSE": {"on_each_member's_sign": {"agree": 2, "disagree": 0}, "on_each_pair's_order": {"agree": 1, "disagree": 0}, "mean_difference": 0.005, "mean_absolute_difference_as_percent_of_the_mean_size": 1.1, "mean_absolute_difference_in_changes_between_members_as_percent_of_their_mean_size": 8.3}, "HSE06-D3 against RPA+rSE": {"on_each_member's_sign": {"agree": 2, "disagree": 0}, "on_each_pair's_order": {"agree": 1, "disagree": 0}, "mean_difference": -0.125, "mean_absolute_difference_as_percent_of_the_mean_size": 27.2, "mean_absolute_difference_in_changes_between_members_as_percent_of_their_mean_size": 25.0}, "ωB97M-V against RPA+rSE": {"on_each_member's_sign": {"agree": 2, "disagree": 0}, "on_each_pair's_order": {"agree": 1, "disagree": 0}, "mean_difference": -0.08, "mean_absolute_difference_as_percent_of_the_mean_size": 17.4, "mean_absolute_difference_in_changes_between_members_as_percent_of_their_mean_size": 0.0}}}]}